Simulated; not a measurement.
{"material": "I4₁/a CaWO₄(101) on R-3m LaCuO₂(01-12)", "family": "junctions of semiconductors and insulators", "design": {"substrate": "LaCuO2", "film": "CaWO4", "fit": 1}, "method": "One abrupt interface between two stoichiometric slabs in vacuum, at 0 K, with the film strained to the substrate. Indices are on the axes of each space group's standard setting. Each crystal was relaxed beforehand in r²SCAN+rVV10 in VASP. The learned potential PET-MAD ranked its faces and endings, and with D3 chose the arrangement, and but for magnetic metals and some other magnets set the film's thinning and inner displacements and each slab's far face, which DFT holds as they are. r²SCAN+rVV10 in our DFT code (PAW, 480 eV, dipole correction) relaxed up to 6 Å on each side of the interface, and the same atoms of each slab alone, for up to three pairs of endings. The values are those of the pair with the highest work of separation less the cost of its two cuts, which is the potential's less what the bare slabs gain in DFT. Band edges are those of the unstrained bulk crystals in HSE06, plus any spin–orbit shift from r²SCAN in VASP, lined up by the atoms' potentials in each slab's middle, and followed to the interface along any field there.", "check_against_measurements": {"summary": "The valence offsets were compared with published measurements on 103 pairs, whatever face was measured, and the conduction offsets on 40, many of them derived from measured gaps. They were 0.91 and 0.93 eV off (root mean square). Half of the valence offsets were within 0.38 eV, but 19 missed by over 1 eV, and the worst by 3.9 eV. Sorted afterwards, those with a face that is said to be made neutral by a partly filled plane, or with a warning of a field, did no better than predicting no change, and those with a gap of over 6 eV were about 1.2 eV off. The work and the dipole are unchecked. About a fifth of the library was added after this comparison: most of its magnets, ordered alloys and semimetals, every crystal of over 24 atoms, and those with Pr, Nd or a noble gas.", "properties": {"valence offset": {"bar": "missed, with a mean error in a change of 0.92 eV, against a bar of 0.35 and 1.76 for predicting no change", "least_change_taken_as_resolved": "0.95 eV"}, "conduction offset": {"bar": "missed, with a mean error in a change of 0.70 eV, against a bar of 0.35 and 1.42 for predicting no change", "least_change_taken_as_resolved": "0.95 eV"}}}, "known_limit": "Our DFT code often warns that a k-mesh, which is shifted off Γ, lacks the crystal's symmetry. For 107 bulk crystals with that warning, the HSE06 gaps were within 0.1 eV of VASP's. Its effect on the slabs is untested.", "warnings": ["Nothing tests how far the two crystals would react in time, or whether this interface could be grown. Other faces, endings or oxygen contents can give very different values."], "substrate": {"formula": "LaCuO2", "space_group": "R-3m", "lattice_lengths_A": [3.832, 3.832, 16.906], "face": "(01-12)", "cells_in_the_ending": 1, "outer_planes_before_relaxing": "O, LaCu at 0.7 Å, O at 1.3 Å", "on_the_relaxed_bare_face": "each element's outermost atom lies at a depth of 0.0 Å for O, 0.5 Å for La and 0.6 Å for Cu", "hse06_gap_eV": 3.82, "r2scan_rvv10_gap_without_spin_orbit_coupling_eV": 2.72, "spin_orbit_coupling_included": true, "bare_ionisation_energy_eV": 5.32, "bare_electron_affinity_eV": 1.51}, "film": {"formula": "CaWO4", "space_group": "I4_1/a", "lattice_lengths_A": [5.222, 5.222, 11.258], "face": "(101)", "cells_in_the_ending": 1, "outer_planes_before_relaxing": "CaO, O at 0.5 Å, O at 0.8 Å, W at 1.2 Å", "on_the_relaxed_bare_face": "each element's outermost atom lies at a depth of 0.0 Å for O, 0.4 Å for Ca and 1.2 Å for W", "note": "The lattice lengths are the unstrained crystal's, and the bare levels the strained film's.", "hse06_gap_eV": 5.58, "r2scan_rvv10_gap_without_spin_orbit_coupling_eV": 4.54, "spin_orbit_coupling_included": true, "bare_ionisation_energy_eV": 6.84, "bare_electron_affinity_eV": 1.26}, "fit": "3 cells of CaWO₄(101) on 4 of LaCuO₂(01-12), with [13-1] along [4-1-3-1], in 92.8 Å² and 240 atoms; the film is strained by −2.1% and −2.4% in the plane and +2.4% along its normal", "values": {"valence_offset_eV": -2.02, "conduction_offset_eV": -0.26, "work_of_separation_J_per_m2": 1.08, "shortest_distance_across_A": 2.25, "interface_dipole_eV": -0.5, "alignment": "staggered (type II), with the lower conduction edge in CaWO₄ and the higher valence edge in LaCuO₂"}, "standard_errors": {}, "definitions": {"valence_offset_eV": "The film's valence edge less the substrate's.", "conduction_offset_eV": "The film's conduction edge less the substrate's.", "work_of_separation_J_per_m2": "The energy to part the interface into two relaxed slabs, with the film still strained.", "shortest_distance_across_A": "The shortest distance between an atom of the substrate and one of the film.", "interface_dipole_eV": "How far joining raises the film's levels against the substrate's, from where a common vacuum level puts them."}, "search": ["the learned potential PET-MAD, with D3's dispersion, relaxed 32 placings, and has a work of separation of 1.14 J/m² for this one", "LaCuO₂ ends, before relaxing and in one cell of its face, in O, LaCu at 0.7 Å, O at 1.3 Å", "CaWO₄ ends, before relaxing and in one cell of its face, in CaO, O at 0.5 Å, O at 0.8 Å, W at 1.2 Å"], "other_endings": [], "bonding": "shortest distance across 2.25 Å (Ca–O, the film's atom first); contacts within 1.17 times their covalent radii and 0.7 Å of both atoms' shortest: Ca–O 4.3 per nm² at 2.25–2.58 Å, O–La 8.6 per nm² at 2.69–3.04 Å, Ca–Cu 1.1 per nm² at 3.08 Å", "structure": {"cell_A": [[7.664, 6.054, 0.0], [-7.664, 6.054, 0.0], [0.0, 0.0, 50.4]], "symbols": "O La Cu O O La Cu O O La Cu O O La Cu O O La Cu O O La Cu O O La Cu O O La Cu O O La Cu O O La Cu O O La Cu O O La Cu O O La Cu O O La Cu O O La Cu O O La Cu O O La Cu O O La Cu O O La Cu O O La Cu O O La Cu O O La Cu O O La Cu O O La Cu O Ca O O O W O O W O O O Ca Ca O O O W O O W O O O Ca Ca O O O W O O W O O O Ca Ca O O O W O O W O O O Ca Ca O O O W O O W O O O Ca Ca O O O W O O W O O O Ca Ca O O O W O O W O O O Ca Ca O O O W O O W O O O Ca Ca O O O W O O W O O O Ca Ca O O O W O O W O O O Ca Ca O O O W O O W O O O Ca Ca O O O W O O W O O O Ca", "substrate_atoms": 96, "positions_from_the_learned_potential_A": [[3.84, 4.65, 7.06], [5.75, 5.85, 7.54], [-3.83, 9.02, 7.64], [0.01, 7.3, 8.14], [5.75, 5.86, 9.89], [-3.83, 7.24, 10.54], [-1.91, 10.24, 10.56], [-1.92, 8.56, 11.21], [-3.83, 7.12, 12.97], [-1.92, 8.47, 13.63], [3.83, 5.44, 13.63], [-0.0, 9.82, 14.29], [-1.92, 8.33, 16.06], [3.83, 3.63, 16.72], [-1.92, 6.66, 16.72], [5.75, 4.98, 17.38], [3.82, 3.52, 19.14], [5.74, 4.93, 19.73], [-3.82, 7.95, 19.95], [0.0, 6.25, 20.64], [5.64, 4.61, 22.06], [-3.94, 5.92, 23.01], [-2.05, 8.9, 22.35], [-2.0, 7.32, 23.19], [0.0, 4.65, 7.06], [1.92, 5.85, 7.54], [0.01, 2.96, 7.64], [-3.83, 7.3, 8.14], [1.92, 5.86, 9.89], [0.0, 1.18, 10.54], [1.92, 4.19, 10.56], [1.92, 2.51, 11.21], [0.0, 1.06, 12.97], [1.92, 2.42, 13.63], [-0.0, 5.44, 13.63], [3.83, 3.77, 14.29], [1.92, 2.28, 16.06], [-0.0, 3.63, 16.72], [-5.75, 6.66, 16.72], [1.92, 4.98, 17.38], [-0.02, 3.53, 19.16], [1.89, 4.9, 19.84], [-0.02, 1.87, 19.89], [-3.83, 6.26, 20.59], [2.02, 4.66, 22.18], [-0.01, 11.73, 22.88], [1.93, 2.88, 22.54], [-5.96, 7.28, 23.2], [0.0, 10.7, 7.06], [-5.74, 5.85, 7.54], [0.01, 9.02, 7.64], [3.84, 7.3, 8.14], [-5.74, 5.86, 9.89], [0.0, 7.24, 10.54], [1.92, 10.24, 10.56], [1.92, 8.56, 11.21], [0.0, 7.12, 12.97], [1.92, 8.47, 13.63], [-0.0, 11.5, 13.63], [-3.83, 3.77, 14.29], [1.92, 8.33, 16.06], [-0.0, 9.68, 16.72], [1.92, 6.66, 16.72], [-5.75, 4.98, 17.38], [0.02, 9.56, 19.14], [-5.73, 5.0, 19.75], [0.02, 7.94, 19.95], [3.83, 6.28, 20.47], [-5.71, 4.58, 22.07], [-0.01, 5.91, 23.07], [1.89, 8.88, 22.37], [1.92, 7.31, 23.22], [-3.83, 4.65, 7.06], [-1.91, 5.85, 7.54], [3.84, 9.02, 7.64], [0.01, 1.24, 8.14], [-1.91, 5.86, 9.89], [3.83, 7.24, 10.54], [-1.91, 4.19, 10.56], [-1.92, 2.51, 11.21], [3.83, 7.12, 12.97], [-1.92, 2.42, 13.63], [-3.83, 5.44, 13.63], [-0.0, 3.77, 14.29], [-1.92, 2.28, 16.06], [-3.83, 3.63, 16.72], [5.75, 6.66, 16.72], [-1.92, 4.98, 17.38], [-3.82, 3.58, 19.14], [-1.91, 4.95, 19.86], [3.82, 7.97, 19.84], [-0.02, 0.16, 20.5], [-1.93, 4.63, 22.23], [3.91, 6.06, 22.83], [-1.81, 2.88, 22.63], [6.01, 7.3, 23.34], [-2.76, 3.17, 42.92], [0.91, 1.43, 43.34], [-3.42, 5.32, 42.86], [1.65, 10.57, 42.4], [-2.64, 6.71, 42.1], [-3.99, 7.83, 41.74], [3.63, 9.08, 41.05], [-5.27, 4.3, 40.8], [-6.84, 6.31, 40.56], [-4.33, 5.64, 40.05], [-1.38, 3.7, 39.64], [-5.21, 7.77, 39.57], [-2.65, 5.29, 38.39], [-3.95, 3.33, 38.3], [-3.44, 7.45, 37.9], [-5.99, 6.73, 37.54], [2.47, 8.85, 37.15], [-1.33, 4.03, 36.83], [-3.99, 5.12, 36.27], [-5.24, 6.36, 35.96], [3.24, 8.48, 35.57], [-4.42, 7.76, 35.21], [-6.44, 5.81, 34.76], [-2.66, 3.87, 34.73], [-2.65, 7.42, 33.53], [-3.98, 5.48, 33.49], [-0.89, 3.53, 33.05], [-3.44, 2.81, 32.69], [-5.19, 4.94, 32.29], [-6.44, 6.18, 31.98], [-3.99, 7.26, 31.42], [-2.68, 2.45, 31.11], [-4.43, 4.57, 30.72], [-1.87, 3.84, 30.35], [1.21, 1.91, 29.92], [-2.67, 6.0, 29.89], [2.45, 9.58, 28.71], [-3.96, 7.59, 28.5], [-6.09, 5.71, 28.08], [-3.52, 4.92, 27.73], [-5.16, 7.05, 27.31], [3.85, 8.31, 27.09], [-1.37, 3.3, 26.48], [-2.7, 4.47, 26.19], [-4.3, 6.76, 25.77], [-1.85, 5.81, 25.42], [-3.82, 3.96, 24.89], [-0.02, 2.07, 25.03], [2.35, 3.17, 42.92], [-1.64, 7.49, 43.34], [1.69, 5.32, 42.86], [-0.9, 4.51, 42.4], [2.47, 6.71, 42.1], [1.12, 7.83, 41.74], [1.07, 3.03, 41.05], [-0.16, 4.3, 40.8], [-1.73, 6.31, 40.56], [0.78, 5.64, 40.05], [3.73, 3.7, 39.64], [-0.1, 7.77, 39.57], [2.46, 5.29, 38.39], [1.16, 3.33, 38.3], [1.67, 7.45, 37.9], [-0.88, 6.73, 37.54], [-0.08, 2.8, 37.15], [3.78, 4.03, 36.83], [1.12, 5.12, 36.27], [-0.13, 6.36, 35.96], [0.68, 2.42, 35.57], [0.69, 7.76, 35.21], [-1.33, 5.81, 34.76], [2.45, 3.87, 34.73], [2.45, 7.42, 33.53], [1.13, 5.48, 33.49], [4.22, 3.53, 33.05], [1.67, 2.81, 32.69], [-0.08, 4.94, 32.29], [-1.33, 6.18, 31.98], [1.12, 7.26, 31.42], [2.43, 2.45, 31.11], [0.68, 4.57, 30.72], [3.24, 3.84, 30.35], [-1.36, 7.95, 29.94], [2.45, 6.01, 29.92], [-0.08, 3.49, 28.69], [1.19, 7.58, 28.61], [-0.95, 5.62, 28.22], [1.59, 4.99, 27.75], [-0.07, 6.99, 27.5], [1.3, 2.29, 27.04], [3.71, 3.47, 26.36], [2.37, 4.63, 26.16], [0.62, 6.76, 25.86], [3.23, 6.0, 25.4], [1.16, 4.12, 24.96], [-2.43, 8.16, 25.26], [-0.2, 9.22, 42.92], [3.47, 7.49, 43.34], [-0.87, 11.37, 42.86], [4.21, 4.51, 42.4], [-0.08, 0.65, 42.1], [-1.43, 1.78, 41.74], [-1.48, 9.08, 41.05], [4.95, 4.3, 40.8], [3.38, 6.31, 40.56], [5.89, 5.64, 40.05], [1.17, 9.75, 39.64], [5.01, 7.77, 39.57], [-0.09, 11.35, 38.39], [-1.39, 9.38, 38.3], [-0.89, 1.39, 37.9], [4.23, 6.73, 37.54], [-2.64, 8.85, 37.15], [1.23, 10.09, 36.83], [6.23, 5.12, 36.27], [4.98, 6.36, 35.96], [-1.87, 8.48, 35.57], [-1.87, 1.7, 35.21], [3.78, 5.81, 34.76], [-0.11, 9.92, 34.73], [-0.1, 1.37, 33.53], [6.24, 5.48, 33.49], [1.67, 9.59, 33.05], [-0.88, 8.87, 32.69], [5.03, 4.94, 32.29], [3.78, 6.18, 31.98], [-1.44, 1.21, 31.42], [-0.13, 8.5, 31.11], [-1.87, 10.62, 30.72], [0.69, 9.9, 30.35], [3.76, 7.97, 29.91], [7.57, 6.0, 29.92], [-2.67, 9.57, 28.73], [-1.37, 1.54, 28.67], [4.15, 5.69, 28.22], [-0.93, 10.9, 27.93], [5.06, 7.04, 27.51], [-1.32, 8.23, 27.24], [1.2, 9.54, 26.61], [-0.09, 10.75, 26.35], [5.95, 6.54, 26.06], [-6.9, 6.0, 25.46], [-1.04, 10.05, 25.02], [2.4, 8.19, 25.27]], "relaxed_positions_A": [[3.84, 4.65, 7.06], [5.75, 5.85, 7.54], [-3.83, 9.02, 7.64], [0.01, 7.3, 8.14], [5.75, 5.86, 9.89], [-3.83, 7.24, 10.54], [-1.91, 10.24, 10.56], [-1.92, 8.56, 11.21], [-3.83, 7.12, 12.97], [-1.92, 8.47, 13.63], [3.83, 5.44, 13.63], [0.0, 9.82, 14.29], [-1.92, 8.33, 16.06], [3.83, 3.63, 16.72], [-1.92, 6.66, 16.72], [5.75, 4.98, 17.38], [3.82, 3.52, 19.17], [5.74, 4.94, 19.73], [-3.82, 7.97, 19.98], [0.01, 6.26, 20.68], [5.62, 4.6, 22.07], [-3.94, 5.94, 23.0], [-2.05, 8.89, 22.39], [-1.99, 7.32, 23.24], [0.0, 4.65, 7.06], [1.92, 5.85, 7.54], [0.01, 2.96, 7.64], [-3.83, 7.3, 8.14], [1.92, 5.86, 9.89], [0.0, 1.18, 10.54], [1.92, 4.19, 10.56], [1.92, 2.51, 11.21], [0.0, 1.06, 12.97], [1.92, 2.42, 13.63], [0.0, 5.44, 13.63], [3.83, 3.77, 14.29], [1.92, 2.28, 16.06], [0.0, 3.63, 16.72], [-5.75, 6.66, 16.72], [1.92, 4.98, 17.38], [-0.02, 3.53, 19.2], [1.9, 4.9, 19.84], [-0.02, 1.88, 19.92], [-3.83, 6.27, 20.62], [2.02, 4.65, 22.2], [-0.02, 11.73, 22.88], [1.92, 2.88, 22.58], [-5.98, 7.29, 23.26], [0.0, 10.7, 7.06], [-5.74, 5.85, 7.54], [0.01, 9.02, 7.64], [3.84, 7.3, 8.14], [-5.74, 5.86, 9.89], [0.0, 7.24, 10.54], [1.92, 10.24, 10.56], [1.92, 8.56, 11.21], [0.0, 7.12, 12.97], [1.92, 8.47, 13.63], [0.0, 11.5, 13.63], [-3.83, 3.77, 14.29], [1.92, 8.33, 16.06], [0.0, 9.68, 16.72], [1.92, 6.66, 16.72], [-5.75, 4.98, 17.38], [0.02, 9.57, 19.18], [-5.73, 5.01, 19.75], [0.02, 7.96, 20.01], [3.83, 6.3, 20.49], [-5.71, 4.58, 22.09], [-0.0, 5.9, 23.07], [1.89, 8.89, 22.42], [1.92, 7.32, 23.26], [-3.83, 4.65, 7.06], [-1.91, 5.85, 7.54], [3.84, 9.02, 7.64], [0.01, 1.24, 8.14], [-1.91, 5.86, 9.89], [3.83, 7.24, 10.54], [-1.91, 4.19, 10.56], [-1.92, 2.51, 11.21], [3.83, 7.12, 12.97], [-1.92, 2.42, 13.63], [-3.83, 5.44, 13.63], [0.0, 3.77, 14.29], [-1.92, 2.28, 16.06], [-3.83, 3.63, 16.72], [5.75, 6.66, 16.72], [-1.92, 4.98, 17.38], [-3.83, 3.59, 19.17], [-1.91, 4.96, 19.86], [3.81, 8.0, 19.88], [-0.03, 0.17, 20.53], [-1.92, 4.62, 22.25], [3.91, 6.05, 22.83], [-1.8, 2.89, 22.68], [6.02, 7.3, 23.37], [-2.76, 3.14, 42.94], [0.91, 1.4, 43.36], [-3.42, 5.29, 42.87], [1.65, 10.54, 42.41], [-2.64, 6.68, 42.11], [-3.99, 7.8, 41.76], [3.62, 9.06, 41.06], [-5.28, 4.28, 40.81], [-6.84, 6.29, 40.58], [-4.33, 5.61, 40.06], [-1.38, 3.67, 39.65], [-5.22, 7.74, 39.59], [-2.65, 5.26, 38.41], [-3.95, 3.3, 38.32], [-3.44, 7.42, 37.91], [-6.0, 6.7, 37.56], [2.47, 8.82, 37.16], [-1.33, 4.01, 36.85], [-3.99, 5.09, 36.29], [-5.24, 6.33, 35.97], [3.23, 8.45, 35.58], [-4.43, 7.73, 35.22], [-6.44, 5.78, 34.77], [-2.66, 3.84, 34.74], [-2.66, 7.4, 33.54], [-3.99, 5.45, 33.51], [-0.89, 3.51, 33.06], [-3.44, 2.79, 32.71], [-5.19, 4.91, 32.31], [-6.44, 6.15, 31.99], [-3.99, 7.23, 31.44], [-2.68, 2.42, 31.12], [-4.43, 4.54, 30.73], [-1.87, 3.82, 30.37], [1.2, 1.88, 29.95], [-2.69, 5.97, 29.87], [2.45, 9.55, 28.71], [-3.99, 7.58, 28.55], [-6.1, 5.67, 28.13], [-3.53, 4.92, 27.78], [-5.17, 7.0, 27.34], [3.86, 8.3, 27.13], [-1.37, 3.29, 26.52], [-2.67, 4.5, 26.25], [-4.28, 6.72, 25.82], [-1.79, 5.85, 25.52], [-3.77, 3.98, 24.93], [0.0, 2.07, 25.04], [2.35, 3.14, 42.94], [-1.65, 7.46, 43.36], [1.69, 5.29, 42.87], [-0.91, 4.48, 42.41], [2.47, 6.68, 42.11], [1.12, 7.8, 41.76], [1.07, 3.0, 41.06], [-0.17, 4.28, 40.81], [-1.73, 6.29, 40.58], [0.77, 5.61, 40.06], [3.73, 3.67, 39.65], [-0.11, 7.74, 39.59], [2.46, 5.26, 38.41], [1.16, 3.3, 38.32], [1.66, 7.42, 37.91], [-0.89, 6.7, 37.56], [-0.08, 2.77, 37.16], [3.78, 4.01, 36.85], [1.12, 5.09, 36.29], [-0.13, 6.33, 35.97], [0.68, 2.39, 35.58], [0.68, 7.73, 35.22], [-1.33, 5.78, 34.77], [2.45, 3.84, 34.74], [2.45, 7.4, 33.54], [1.12, 5.45, 33.51], [4.22, 3.51, 33.06], [1.67, 2.79, 32.71], [-0.08, 4.91, 32.31], [-1.33, 6.15, 31.99], [1.12, 7.23, 31.44], [2.43, 2.42, 31.12], [0.68, 4.54, 30.73], [3.24, 3.82, 30.37], [-1.38, 7.93, 29.97], [2.44, 5.98, 29.91], [-0.08, 3.46, 28.69], [1.15, 7.57, 28.67], [-0.96, 5.6, 28.25], [1.58, 4.97, 27.8], [-0.06, 6.96, 27.51], [1.3, 2.25, 27.09], [3.69, 3.45, 26.42], [2.39, 4.65, 26.21], [0.71, 6.71, 25.92], [3.28, 6.01, 25.44], [1.22, 4.1, 24.99], [-2.44, 8.16, 25.28], [-0.2, 9.2, 42.94], [3.46, 7.46, 43.36], [-0.87, 11.35, 42.87], [4.2, 4.48, 42.41], [-0.08, 0.63, 42.11], [-1.44, 1.75, 41.76], [-1.49, 9.06, 41.06], [4.94, 4.28, 40.81], [3.37, 6.29, 40.58], [5.88, 5.61, 40.06], [1.17, 9.73, 39.65], [5.0, 7.74, 39.59], [-0.1, 11.32, 38.41], [-1.4, 9.36, 38.32], [-0.89, 1.36, 37.91], [4.22, 6.7, 37.56], [-2.64, 8.82, 37.16], [1.22, 10.06, 36.85], [6.22, 5.09, 36.29], [4.98, 6.33, 35.97], [-1.88, 8.45, 35.58], [-1.87, 1.67, 35.22], [3.78, 5.78, 34.77], [-0.11, 9.89, 34.74], [-0.1, 1.34, 33.54], [6.23, 5.45, 33.51], [1.66, 9.56, 33.06], [-0.89, 8.84, 32.71], [5.03, 4.91, 32.31], [3.78, 6.15, 31.99], [-1.44, 1.18, 31.44], [-0.13, 8.47, 31.12], [-1.88, 10.59, 30.73], [0.68, 9.87, 30.37], [3.74, 7.94, 29.95], [7.56, 5.97, 29.91], [-2.69, 9.54, 28.72], [-1.41, 1.53, 28.72], [4.14, 5.66, 28.23], [-0.96, 10.91, 27.96], [5.07, 7.02, 27.52], [-1.3, 8.22, 27.25], [1.18, 9.49, 26.64], [-0.08, 10.73, 26.38], [5.98, 6.54, 26.09], [-6.86, 5.99, 25.53], [-1.04, 10.05, 25.05], [2.44, 8.19, 25.28]], "largest_force_eV_per_A": 0.037}, "run_times": ["structure search with the learned potential PET-MAD and D3 (240 atoms): 575 s on 16 vCPUs (AMD EPYC).", "r²SCAN+rVV10 potentials and edges of a bulk crystal in our DFT code, 2 runs (4 to 12 atoms): 8 to 9 s each on 16 vCPUs (Intel Xeon).", "HSE06 band edges of a bulk crystal in our DFT code, 2 runs (4 to 12 atoms): 7 to 14 s each on 16 vCPUs (AMD EPYC).", "r²SCAN+rVV10 relaxation of a slab in our DFT code, 3 runs (96 to 240 atoms): 67 to 958 s each on 16 vCPUs (AMD EPYC, Intel Xeon).", "r²SCAN+rVV10 single point of a slab in our DFT code, 3 runs (96 to 240 atoms): 48 to 297 s each on 16 vCPUs (AMD EPYC, Intel Xeon)."]}